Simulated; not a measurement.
{"formula": "LaNiRhGe2", "space_group": "P4/nmm", "property": "Bader charges", "method": {"name": "r²SCAN, with Bader's analysis of the density", "program": "our DFT code", "known_error": "In our tests on over 100 crystals, our DFT code's and VASP's mean charges of an element differed by 0.01 e in the median, and by about 0.3 e at most, in perchlorates, where our DFT code's match a calculation with all the electrons."}, "notes": ["Sites are numbered by element in the order of the structure's list, and are given only where an element's atoms differ by 0.05 e or more.", "A Bader charge is not an oxidation state: in a salt it's usually smaller, and in an alloy it also counts how the atoms share the space.", "Our own script averages the atoms' charges, and gives any maximum of the density on a bond between two like atoms of a non-metal or metalloid to those atoms.", "Electrons between the atoms, as in an electride, count as an atom's unless the density has a maximum there."], "structure": {"origin_choice": 2, "cell": {"a": 4.211, "c": 9.961}, "sites": [["La", "2c", 0.25, 0.25, 0.2605], ["Ni", "2c", 0.25, 0.25, 0.6209], ["Rh", "2a", 0.75, 0.25, 0], ["Ge", "2b", 0.75, 0.25, 0.5], ["Ge", "2c", 0.25, 0.25, 0.866]], "relaxed_in": "r²SCAN", "starting_structure": "a guess, made by putting other elements into another crystal's structure, and relaxing or resizing it with learned potentials"}, "values": {"mean_charges_e": {"La": 1.56, "Ni": -0.52, "Rh": -0.63, "Ge": -0.21}, "charges_of_unlike_sites_e": {"Ge1": -0.29, "Ge2": -0.13}, "mean_basin_volumes_Å3": {"La": 20.4, "Ni": 14.8, "Rh": 18.9, "Ge": 17.1}}, "ground_state": {"method": "r²SCAN", "program": "our DFT code", "energy_above_hull_meV_per_atom": 0, "magnetic_order": "none"}, "run_times": {"this_property": ["Our DFT code, r²SCAN single point with Bader charges (10 atoms, 486 k-points): 34 s on 4 vCPUs (AMD EPYC)."]}}